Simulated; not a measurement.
{"formula": "Au2InSb", "space_group": "P-6m2", "property": "plasma frequency and Fermi velocity", "method": {"name": "r²SCAN", "program": "The DFT code and BoltzTraP2 26.3.1", "known_error": "In our tests on 28 metals, its plasma frequencies missed the measured ones by 13% in the median and were mostly too high, most of all in the magnets Fe and FeSn, at 1.7 and 2.6 times the measured."}, "notes": ["BoltzTraP2 interpolated the bands from 189 irreducible k-points. The sums over the Fermi surface are at 300 K, without spin–orbit coupling. The plasma frequency is Drude's, unscreened. All electrons are taken to have one mean free path λ, which isn't calculated. Correlations that make electrons heavier are left out."], "caution": "The crystal's structure or ground state is in some doubt; see the notes after the results.", "values": {"plasma_frequency_eV": 6.35, "rms_fermi_velocity_1e5_m_per_s": 10.5, "resistivity_times_mean_free_path_1e-16_ohm_m2": 13.3, "lowest_plasma_frequency_eV": 5.73, "highest_plasma_frequency_eV": 6.64, "resistivity_times_mean_free_path_along_best_axis_1e-16_ohm_m2": 12.3, "resistivity_times_mean_free_path_along_worst_axis_1e-16_ohm_m2": 15.9}, "structure": {"cell": {"a": 4.352, "c": 5.586}, "sites": [["Au", "2g", 0, 0, 0.2479], ["In", "1c", "1/3", "2/3", 0], ["Sb", "1f", "2/3", "1/3", 0.5]], "relaxed_in": "r²SCAN", "starting_structure": "a guess, made by putting other elements into another crystal's structure, and relaxing or resizing it with learned potentials"}, "ground_state": {"method": "r²SCAN", "program": "dft", "energy_above_hull_meV_per_atom": 0, "magnetic_order": "none"}, "notes_on_the_results": {"notes": ["The plasma frequency is 6.64 eV in the ab plane and 5.73 along c, with a root mean square of 6.35. On their own k-mesh, these sums have 0.32 states per eV and atom at the Fermi level.", "The resistivity times λ is 12.3 × 10⁻¹⁶ Ω m² in the ab plane and 15.9 along c, with a harmonic mean of 13.3.", "The remaining notes are on the crystal's structure and ground state.", "Learned potentials relaxed some other structures of this formula and put them higher, and DFT didn't calculate them, so one may still be lower."]}, "run_times": {"this_property": ["r²SCAN single point with band energies, 3 runs (4 atoms, 567 k-points): from 13 s (bands at 80 k-points) to 27 s (bands at 320 k-points) on 4 vCPUs (AMD EPYC), summing to 58 s.", "BoltzTraP2, band interpolation and Boltzmann transport, 2 runs (4 atoms): 9 s (3 bands, 80 irreducible k-points) and 10 s (4 bands, 189 irreducible k-points) on 4 vCPUs (Intel Xeon).", "Together these used 5.1 vCPU-minutes."]}}